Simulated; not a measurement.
{"series": "Adsorption of N2H4 on monoclinic ZrO₂(-111)", "what_changes": "how the surface is ended", "about": "These values are gathered from the members' own records, and the series may have further members that aren't given here. A pair of members is compared in the methods that have both. The methods disagree on it if two put it in opposite orders, each by more than any stated margin, and it's otherwise too close to tell if one is within that margin. Signs are counted likewise. A percentage is null where the mean size is within the margin. Agreement between methods doesn't show that they're right.", "quantities": [{"quantity": "adsorption energy, in eV", "methods_and_checks": ["Plane-wave PAW DFT, with one adsorbate in a periodic slab's cell. A learned potential proposed the poses, r²SCAN+rVV10 relaxed the best, and the other functionals took its lowest structure, which they relaxed again on metals and left as it was elsewhere, so another form may be lower in them. Each value is for the lowest structure found in which the adsorbate stays whole, counted from the clean slab and the free adsorbate, and is negative for binding. A member that reacted in every start, or in effect in its lowest structure, is missing. Reactions weren't searched for and no barrier was calculated, so a member with no remark on a lower product may be only metastable too. Members can also differ in their cell, as each one's coverage shows, and unlike surfaces in their slab's thickness and in how fully they're ended."], "members": [{"member": "bare monoclinic ZrO₂(-111)", "note": "0.8 per nm²; N bonded to the surface's Zr at 2.48 Å, hydrogen-bonded", "r²SCAN+rVV10": -1.95, "rev-vdW-DF2": -1.78, "RPBE-D3": -1.61, "HSE06-D3": -1.86, "ωB97M-V": -1.96}, {"member": "fluorinated monoclinic ZrO₂(-111), with 18.0 F per nm²", "note": "0.8 per nm²; N bonded to the surface's Zr at 2.38 Å, hydrogen-bonded, with 1 Zr–F bond of the slab opened; counted from a metastable form of the clean slab; its class is unchecked against measurements", "r²SCAN+rVV10": -1.52, "rev-vdW-DF2": -1.33, "RPBE-D3": -1.23, "HSE06-D3": -1.49, "ωB97M-V": -1.47}, {"member": "hydroxylated monoclinic ZrO₂(-111), with 4.5 bridging OH per nm²", "note": "0.8 per nm²; N bonded to the surface's Zr at 2.41 Å, hydrogen-bonded; its class is unchecked against measurements", "r²SCAN+rVV10": -1.4, "rev-vdW-DF2": -1.26, "RPBE-D3": -1.23, "HSE06-D3": -1.38, "ωB97M-V": -1.42}], "agreement": {"margin": 0.05, "all methods": {"on_each_member's_sign": {"agree": 3, "disagree": 0}, "on_each_pair's_order": {"agree": 2, "disagree": 0, "too_close_to_tell": 1}}, "rev-vdW-DF2 against r²SCAN+rVV10": {"on_each_member's_sign": {"agree": 3, "disagree": 0}, "on_each_pair's_order": {"agree": 3, "disagree": 0}, "mean_difference": 0.167, "mean_absolute_difference_as_percent_of_the_mean_size": 10.3, "mean_absolute_difference_in_changes_between_members_as_percent_of_their_mean_size": 9.1}, "RPBE-D3 against r²SCAN+rVV10": {"on_each_member's_sign": {"agree": 3, "disagree": 0}, "on_each_pair's_order": {"agree": 2, "disagree": 0, "too_close_to_tell": 1}, "mean_difference": 0.267, "mean_absolute_difference_as_percent_of_the_mean_size": 16.4, "mean_absolute_difference_in_changes_between_members_as_percent_of_their_mean_size": 30.9}, "HSE06-D3 against r²SCAN+rVV10": {"on_each_member's_sign": {"agree": 3, "disagree": 0}, "on_each_pair's_order": {"agree": 3, "disagree": 0}, "mean_difference": 0.0467, "mean_absolute_difference_as_percent_of_the_mean_size": 2.9, "mean_absolute_difference_in_changes_between_members_as_percent_of_their_mean_size": 12.7}, "ωB97M-V against r²SCAN+rVV10": {"on_each_member's_sign": {"agree": 3, "disagree": 0}, "on_each_pair's_order": {"agree": 2, "disagree": 0, "too_close_to_tell": 1}, "mean_difference": 0.00667, "mean_absolute_difference_as_percent_of_the_mean_size": 1.6, "mean_absolute_difference_in_changes_between_members_as_percent_of_their_mean_size": 12.7}}}]}